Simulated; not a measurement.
{"series": "Pairs of Te on a site of As with a defect on a site of As in zinc-blende AlAs, at the charge 0", "what_changes": "the partner", "about": "These values are gathered from the members' own records, and the series may have further members that aren't given here. A pair of members is compared in the methods that have both. The methods disagree on it if two put it in opposite orders, each by more than any stated margin, and it's otherwise too close to tell if one is within that margin. Signs are counted likewise. A percentage is null where the mean size is within the margin. Agreement between methods doesn't show that they're right.", "quantities": [{"quantity": "the relaxation volume, in Å³", "methods_and_checks": ["Plane-wave PAW DFT, from supercells' stresses, with each method on its own lattice. Against measurements, and as a share of their mean size, HSE06 missed the volumes of 12 dopants in Si, Ge, GaAs and diamond by 20% on average, the pressure shifts of 16 levels in Si, Ge, GaAs and InP by 19%, and the traceless dipoles of 6 defects in Si and diamond by 26%, with every clear sign right. Most of those levels' shifts are largely the band's own. No other host was checked, and so no oxide or nitride."], "members": [{"member": "C on a site of As", "HSE06": -19.0, "DD-r²SCAN": -18.0, "r²SCAN": -18.0}, {"member": "a vacancy of As", "HSE06": -13.4, "DD-r²SCAN": -12.0, "r²SCAN": -11.9}], "agreement": {"margin": 0.7, "all methods": {"on_each_member's_sign": {"agree": 2, "disagree": 0}, "on_each_pair's_order": {"agree": 1, "disagree": 0}}, "DD-r²SCAN against HSE06": {"on_each_member's_sign": {"agree": 2, "disagree": 0}, "on_each_pair's_order": {"agree": 1, "disagree": 0}, "mean_difference": 1.2, "mean_absolute_difference_as_percent_of_the_mean_size": 7.4, "mean_absolute_difference_in_changes_between_members_as_percent_of_their_mean_size": 7.1}, "r²SCAN against HSE06": {"on_each_member's_sign": {"agree": 2, "disagree": 0}, "on_each_pair's_order": {"agree": 1, "disagree": 0}, "mean_difference": 1.25, "mean_absolute_difference_as_percent_of_the_mean_size": 7.7, "mean_absolute_difference_in_changes_between_members_as_percent_of_their_mean_size": 8.9}}}]}